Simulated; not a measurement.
{"property": "local vibrational modes of a defect", "host": "cuprite Cu₂O", "formula": "Cu2O", "defect": "an interstitial H", "symbol": "H_i", "charge": "0", "space_group_of_the_host": "Pn-3m", "series": ["Local modes of an interstitial atom in cuprite Cu₂O", "Local modes of H_i in cuprite Cu₂O, by charge", "Local modes of H_i(0) across hosts"], "method": "Every value is calculated by DFT, and not measured, in the plane-wave PAW program VASP 6.6.1, and is in the meta-GGA r²SCAN unless it's under another method's name. The cell has 72 sites, on the lattice of r²SCAN in our DFT code, with one mean-value k-point, a cutoff of 500 eV and the PAW files Cu_GW, H_GW and O_GW_new. Each run began with a rough one in PBEsol. The form and spin that it starts from were the lowest at this charge in HSE06, in a search of many sites, shapes and spins in our DFT code, on an earlier build, in which this charge is stable for some Fermi levels. That leaves out states whose carrier spreads into the host's bands. Such a search misses a lower form in about 4% of cases. r²SCAN relaxed that start, and moved the light atom (H#1) by ±0.02 Å along three axes. The other force constants began as the perfect supercell's in r²SCAN, with guessed springs for new bonds. Those that a local mode needs were then calculated, by further moves along it, until at least 95% of it lay along calculated moves. That analysis is by our own code. To compare methods, the screened hybrid HSE06 and the GGAs PBEsol and RPBE were each set to relax the defect in that cell, and to move it there along the highest of those modes, up to three (only the highest of a degenerate set), allowing for a small change in their shape. All keep that one lattice. Each method's own would change its values. There is no dispersion term, spin–orbit coupling, temperature or zero-point expansion of the lattice.", "lab_check": "For modes of H, r²SCAN passed a check against 43 measured lines, mostly stretches, in Si, Ge, III–V and II–VI compounds and oxides. Taking the anharmonic fundamental where one is given, it was 3.3% off on average and 12% at worst, and its changes between defects in one host were 15% off, with the right sign in all 61 that were over 3%. Ten of those stretches have only a harmonic value, which was 5% too high on average. With the same anharmonic shifts, HSE06 was about 4% off (mostly too high), PBEsol 6% (mostly too low) and RPBE 3%. Over both H and heavier atoms, 45 isotope shifts were 4.6% off. Most of the measured lines were read in abstracts, reviews and tables, and no mode in a gap of the host's bands was among them.", "known_error": "In 95 defects in oxides, nitrides and other crystals with wide gaps, a cell of about twice this size changed local modes by 0.5% on average and 2.6% at most, but for one that relaxed otherwise. A 2×2×2 k-mesh changed those of about 120 defects by 0.2% on average and 3% at most. Harder PAW files at 950 eV changed 115 defects' modes by 0.5% on average and 7% at most. Moving every atom changed three defects' by at most 0.2%. A mode near a band's edge can count as local in one cell and not in another, and one can be missed if it's weakly localised, above all in a gap, or if it lies mostly on a displaced neighbour. Under 1,000 cm⁻¹ HSE06's values, which come from its forces, are now and then rough. ", "definitions": "A local mode here lies outside the perfect crystal's phonon bands (over 1% above their top, or in a gap and 2.5% clear of them), and has at least 30% of its kinetic energy on the light atoms and their neighbours. The defect's other atoms may have modes of their own, which are given apart, and only where they were calculated and lie over 2% above the bands. The point group is that of the atoms within about 3 Å of the defect, to 0.05 Å. Modes that it makes degenerate are given as one, at their mean, since the cell's shape and its k-points can split them, and can lower the point group too. Wavenumbers are harmonic unless they're called anharmonic, and are for each element's commonest isotope. Whether a mode shows in infrared absorption or Raman scattering isn't calculated. A light atom's force constants and own wavenumbers are with every other atom held, along its three principal axes, and aren't lines of a spectrum. Its quartiles are those of the wavenumbers among which its kinetic energy along that axis is shared once all atoms move. Inside the host's bands these are rough, since they rest mostly on the perfect crystal's force constants, and are no sharp lines. A small v is a vacancy.", "notes": ["HSE06 has no value for a mode that may mix strongly with others in that method, or that it found unstable."], "structure_in_r²SCAN": {"shape": "One H lies between the sites, with 4 Cu at 1.82 to 1.83 Å.", "point_group": "D2d", "atoms_Å": {"H#1": "0.000 0.000 0.000", "Cu#2": "-0.984 -1.164 -0.994", "Cu#3": "-0.968 1.158 1.017", "Cu#4": "1.002 -1.151 0.994", "Cu#5": "1.024 1.163 -0.971", "O#6": "0.028 2.413 0.023", "O#7": "0.008 -2.414 0.005"}, "largest_force_left_eV/Å": 0.008}, "electrons_in_r²SCAN": {"net_spin_μB": 1, "moments_in_the_atoms'_spheres_μB": {"H#1": 0.07, "Cu#2": 0.15, "Cu#3": 0.14, "Cu#4": 0.14, "Cu#5": 0.14, "O#6": 0.05, "O#7": 0.06}, "least_gap_within_one_spin_at_the_k_point_eV": 0.86, "energies_of_other_net_spins_above_it_unrelaxed_eV": {"3 μB": 1.24}}, "top_of_the_host's_phonon_bands_in_r²SCAN": "648 cm⁻¹, from the force constants of a perfect cell of 120 sites. Those lack the long-range field of the longest longitudinal optical waves, which may lie higher, or in a gap. Without that field a gap among the optical bands can also close, and a mode in it then isn't listed.", "local_modes": [{"r²SCAN_wavenumber_cm⁻¹": 1120, "degeneracy": 1, "lies": "73% above the host's phonon bands", "shares_of_its_kinetic_energy": {"H#1": 0.96}, "moves_for_a_longest_of_1": {"H#1": "0.01 1.00 0.03"}, "changes_of_bonds_with_those_moves": {"H#1–Cu#2": 0.66, "H#1–Cu#3": -0.65, "H#1–Cu#4": 0.62, "H#1–Cu#5": -0.63}, "direction_of_H#1's_move": "2° from a ⟨100⟩ direction", "isotopes_in_r²SCAN": [{"change": "D in place of H at H#1", "wavenumber_cm⁻¹": 812, "shift_cm⁻¹": -307.9, "ratio_of_H's_to_D's": 1.379}], "by_method_cm⁻¹": {"r²SCAN": 1120, "HSE06": 1052, "PBEsol": 1098, "RPBE": 1045}, "methods'_range_as_%_of_their_mean": 6.9}, {"r²SCAN_wavenumber_cm⁻¹": 679, "degeneracy": 2, "split_in_this_cell_into_cm⁻¹": [681, 678], "lies": "5% above the host's phonon bands, but so near them that the longest longitudinal optical waves, which the cell lacks, may reach it", "shares_of_its_kinetic_energy": {"H#1": 0.45, "O#7": 0.15, "O#6": 0.12}, "isotopes_in_r²SCAN": [{"change": "D in place of H at H#1", "no_value": "It then mixes with other modes, or no longer counts as local."}], "by_method_cm⁻¹": {"r²SCAN": 681, "PBEsol": 703, "RPBE": 713}, "methods'_range_as_%_of_their_mean": 4.6}], "modes_above_the_bands_on_the_defect's_other_atoms": [{"r²SCAN_wavenumber_cm⁻¹": 661, "atom_with_the_largest_share": "H (20%), 0.0 Å from the nearest light atom, with Cu at 1.82 Å, Cu at 1.82 Å, Cu at 1.82 Å and Cu at 1.83 Å"}], "light_atoms_in_r²SCAN": [{"atom": "H#1", "neighbours_Å": {"Cu#2": 1.819, "Cu#3": 1.819, "Cu#4": 1.821, "Cu#5": 1.829}, "principal_axes": [{"axis": "-0.01 -1.00 -0.03", "force_constant_eV/Å²": 4.52, "own_wavenumber_cm⁻¹": 1104, "quartiles_cm⁻¹": [1120, 1120, 1120]}, {"axis": "0.50 -0.03 0.87", "force_constant_eV/Å²": 1.57, "own_wavenumber_cm⁻¹": 650, "quartiles_cm⁻¹": [640, 680, 680]}, {"axis": "0.87 0.01 -0.50", "force_constant_eV/Å²": 1.53, "own_wavenumber_cm⁻¹": 642, "quartiles_cm⁻¹": [640, 660, 680]}], "harmonic_zero_point_energy_saved_by_D_meV": 43}], "bonds_by_method_Å": {"mean from H#1 to Cu#2, Cu#3, Cu#4 and Cu#5": {"r²SCAN": 1.822, "HSE06": 1.816, "PBEsol": 1.817, "RPBE": 1.835}}, "host_crystal": {"primitive_cell_Å": ["4.2470 0.0000 0.0000", "0.0000 4.2470 0.0000", "0.0000 0.0000 4.2470"], "supercell_matrices": {"72 sites": [[2, -1, -1], [-2, -1, -1], [1, 1, -2]]}}, "run_times": ["r²SCAN relaxation, force constants and local modes, in VASP, in the small cell (73 atoms): 7,678 s on 16 vCPUs (AMD EPYC).", "HSE06 relaxation and displacements, in VASP, in the small cell (73 atoms): 4,147 s on 32 vCPUs (Intel Xeon).", "PBEsol relaxation and displacements, in VASP, in the small cell (73 atoms): 1,042 s on 16 vCPUs (AMD EPYC).", "RPBE relaxation and displacements, in VASP, in the small cell (73 atoms): 1,108 s on 16 vCPUs (Intel Xeon).", "r²SCAN single point at another spin, in VASP, in the small cell (73 atoms): 301 s on 16 vCPUs (Intel Xeon)."]}